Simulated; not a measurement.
{"formula": "FrAcO2", "space_group": "P6_3/mmc", "property": "Bader charges", "method": {"name": "r²SCAN, with Bader's analysis of the density", "program": "our DFT code", "known_error": "In our tests on over 100 crystals, our DFT code's and VASP's mean charges of an element differed by 0.01 e in the median, and by about 0.3 e at most, in perchlorates, where our DFT code's match a calculation with all the electrons."}, "notes": ["A Bader charge is not an oxidation state: in a salt it's usually smaller, and in an alloy it also counts how the atoms share the space.", "Our own script averages the atoms' charges, and gives any maximum of the density on a bond between two like atoms of a non-metal or metalloid to those atoms.", "The values leave out spin–orbit coupling.", "The remaining notes are on the crystal's structure and ground state.", "Nearly all the compounds of Fr from which the hull is built are copies of like elements' compounds, so a missing competing phase is likelier than usual.", "The gap in r²SCAN is typically 20 to 30% too narrow, by our tests.", "With spin–orbit coupling a gap in r²SCAN is usually too narrow, so it needn't be nearer the real one than the gap without."], "values": {"mean_charges_e": {"Fr": 0.79, "Ac": 2.18, "O": -1.49}, "mean_basin_volumes_Å3": {"Fr": 36.1, "Ac": 23.0, "O": 17.5}}, "structure": {"cell": {"a": 3.924, "c": 14.115}, "sites": [["Fr", "2c", "1/3", "2/3", 0.25], ["Ac", "2a", 0, 0, 0], ["O", "4f", "1/3", "2/3", 0.5854]], "relaxed_in": "r²SCAN", "starting_structure": "a guess, made by putting other elements into another crystal's structure, with its cell estimated from like compounds, by learned potentials and a fit to DFT's volumes"}, "ground_state": {"method": "r²SCAN", "program": "our DFT code", "energy_above_hull_meV_per_atom": 0, "magnetic_order": "none"}, "run_times": {"this_property": ["Our DFT code, r²SCAN single point with Bader charges (8 atoms, 300 k-points): 12 s on 4 vCPUs (Intel Xeon)."]}}